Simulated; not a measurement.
{"title": "Ordered monolayers of R–SO₃H (R = octyl) on bare monoclinic HfO₂(-111)", "method": "Plane-wave PAW DFT in VASP 6.6.1, at 0 K with no vibrations. rev-vdW-DF2 relaxed the structures, and r²SCAN+rVV10, optB88-vdW and BEEF-vdW are single points on those. The three vdW-DFs use VASP's recommended PAW datasets at 500 eV, and r²SCAN+rVV10 harder ones at 600 eV. The single points have real-space projectors, a dipole correction and on a metal a finer mesh of k-points than the relaxations. Smearing is Gaussian, of 0.15 eV on a metal and otherwise 0.03, and energies are extrapolated to none. At each density, rigid molecules with extended chains were packed from random starts, the learned potential PET-MAD-S with D3 relaxed and varied the best of those, and DFT relaxed the lowest few. The free molecule is the lowest of up to four conformers, with its chain extended. A second search on the potential began from the lowest arrangements of the heads and their protons that it had found with ethyl tails.", "known_errors": "This kind of calculation missed our marks against measured monolayers, each of which was compared at its measured density, or else at the one with the lowest energy per molecule. For 33 layers the change of work function was off by 0.5 to 0.6 eV (69 to 87%, by the functional), mostly too negative, which is about as poor as guessing one value. Only 8 of those were measured from a clean face, and there rev-vdW-DF2 was off by 0.4 eV (56%). The tilts of 22 were off by 23° (109%), mostly too large. The thicknesses of 13 were off by 18%, and the densities of 18 by 19%, both mostly too small. The energies are unchecked. A second, harder search of 55 random layers found a packing over 0.1 eV lower for 3 of them, by up to 0.3 eV (16%). It moved their changes of work function, which depend strongly on the packing, by about 0.14 eV (12%) on average, and by up to 1.6 eV. Finer k-points moved 16 layers' energies by at most 0.02 eV (0.3% on average). The layer is a perfect crystal with at most three molecules in its cell, on a flat face. So small a cell can space the heads unevenly, which overstates a layer's crowding. A real layer has disordered chains, domains and pinholes, and may rebuild the face, as thiolates do on Cu, Ag and Au by binding adatoms. The search started from the stated form of the head, with acidic protons free to move, so another form may be lower. No barrier to forming the layer, or to its falling apart, was calculated. The energies leave out the entropy that a gas loses on binding, and any solvent, so they don't by themselves say which density forms. ", "face": {"name": "bare monoclinic HfO₂(-111)", "made": "The slab was cut from the bulk crystal, with 3 trilayers, of which the lowest is held. Its back is bare and relaxed. It keeps the lattice constants of r²SCAN+rVV10, and was relaxed again in each layer's own cell."}, "molecule": {"formula": "C₈H₁₈O₃S", "smiles": "OS(=O)(=O)CCCCCCCC", "R": "octyl"}, "equation": "R–SO₃H → RSO₃* + H*", "notation": "* marks what is on the face, and a negative energy is downhill from the clean face and the gas. The H* is on one of the face's anions. A tilt is from the face's normal, and the thickness runs from the clean face's highest atom to each molecule's highest, both other than H, and is averaged over the cell's molecules. The change of work function is that of the vacuum level over the face, against that under the slab. It leaves out band bending.", "layers": [{"molecules_per_nm²": 4.58, "area_per_molecule_Å²": 21.8, "molecules_in_the_cell": 2, "k_points": "3×3", "energy_of_the_equation_per_molecule_eV": {"rev-vdW-DF2": -2.86, "r²SCAN+rVV10": -3.17, "optB88-vdW": -3.26, "BEEF-vdW": -2.19}, "energy_per_area_in_rev-vdW-DF2_eV_per_nm²": -13.1, "change_of_work_function_eV": {"rev-vdW-DF2": -0.69, "r²SCAN+rVV10": -0.61, "optB88-vdW": -0.68, "BEEF-vdW": -0.55}, "tilt_of_each_tail_degrees": [35, 38], "thickness_Å": 10.6, "gauche_bonds_within_the_cell's_tails": 0, "each_molecule's_bonds_to_the_face_Å": ["O–Hf 2.16, O–Hf 2.29", "O–Hf 2.08"], "packings_relaxed_with_the_potential": 479, "DFT's_other_packings_above_it_eV_per_molecule": [0.1, 0.19]}, {"molecules_per_nm²": 2.29, "area_per_molecule_Å²": 43.7, "molecules_in_the_cell": 1, "k_points": "3×3", "energy_of_the_equation_per_molecule_eV": {"rev-vdW-DF2": -3.71, "r²SCAN+rVV10": -4.07, "optB88-vdW": -4.1, "BEEF-vdW": -3.18}, "energy_per_area_in_rev-vdW-DF2_eV_per_nm²": -8.5, "change_of_work_function_eV": {"rev-vdW-DF2": -1.35, "r²SCAN+rVV10": -1.33, "optB88-vdW": -1.35, "BEEF-vdW": -1.27}, "tilt_of_each_tail_degrees": [68], "thickness_Å": 6.0, "gauche_bonds_within_the_cell's_tails": 0, "each_molecule's_bonds_to_the_face_Å": ["O–Hf 2.21, O–Hf 2.22"], "packings_relaxed_with_the_potential": 238, "DFT's_other_packings_above_it_eV_per_molecule": [0.06, 0.16]}], "between_the_densities": {"molecules_per_nm²_with_the_lowest_energy_per_molecule": {"rev-vdW-DF2": 2.29, "r²SCAN+rVV10": 2.29, "optB88-vdW": 2.29, "BEEF-vdW": 2.29}, "one_density_is_within_0.05_eV_of_the_lowest_in_every_method": true, "energy_of_each_added_molecule_eV": {"from 2.29 to 4.58 per nm²": {"rev-vdW-DF2": -2.0, "r²SCAN+rVV10": -2.3, "optB88-vdW": -2.4, "BEEF-vdW": -1.2}}, "note": "An added molecule's energy is a small difference between two layers, which magnifies their errors several times."}, "structure_of_one_layer": {"molecules_per_nm²": 4.58, "cell_Å": [[6.265, 3.678, 0.0], [-5.605, 3.678, 0.0], [0.0, 0.0, 42.0]], "atoms_Å": ["O -3.95 3.17 1.00 held", "O 4.99 4.09 1.45 held", "O -1.22 4.18 1.55 held", "Hf -2.43 2.31 1.90 held", "O 2.56 4.31 1.95 held", "Hf 3.79 2.56 2.16 held", "Hf 0.65 3.77 2.45 held", "O 1.77 1.99 2.14 held", "Hf -5.03 3.99 2.42 held", "O 0.22 5.78 2.94 held", "O -0.57 2.21 3.15 held", "O -3.36 3.06 3.49 held", "O 3.72 2.88 4.13", "O 1.03 3.83 4.51", "O 0.24 0.28 4.74", "Hf -0.12 5.71 5.05", "O -1.38 4.10 5.27", "Hf -0.28 2.25 5.30", "Hf -3.34 3.48 5.49", "O -2.23 1.67 5.51", "Hf 2.78 3.79 5.74", "O 1.80 1.81 6.08", "O 1.62 5.60 6.26", "O 4.51 2.94 6.60", "O -0.30 2.58 7.35", "O -3.02 3.43 7.68", "O 2.48 3.74 7.85", "Hf 1.44 1.68 8.18", "O -5.40 3.78 8.51", "Hf 1.93 5.64 8.46", "Hf 4.47 3.16 8.63", "O -0.00 5.08 8.50", "Hf -1.25 3.56 8.93", "O -2.30 1.53 9.41", "O -2.39 5.35 9.19", "O 0.55 2.72 9.73", "O -4.79 4.32 11.35", "S -5.42 3.02 11.37", "O -6.82 3.03 10.84", "O -4.60 2.01 10.60", "C -5.44 2.48 13.07", "C -6.15 3.54 13.91", "C -6.08 3.38 15.44", "C -6.78 4.58 16.08", "C -6.82 4.62 17.61", "C -7.55 5.86 18.13", "C -7.62 5.97 19.65", "C -8.37 7.22 20.12", "H -5.89 1.47 13.10", "H -4.37 2.36 13.31", "H -7.20 3.62 13.61", "H -5.71 4.52 13.66", "H -5.02 3.33 15.77", "H -6.55 2.44 15.76", "H -7.82 4.63 15.70", "H -6.29 5.51 15.71", "H -5.79 4.60 18.02", "H -7.31 3.71 18.00", "H -7.06 6.77 17.72", "H -8.58 5.87 17.71", "H -8.12 5.07 20.06", "H -6.60 5.97 20.07", "H -8.41 7.28 21.22", "H -7.88 8.14 19.76", "H -9.41 7.24 19.75", "O -0.17 3.11 12.91", "S -1.55 3.20 12.43", "O -1.59 3.66 10.99", "O -2.35 1.99 12.55", "C -2.35 4.56 13.24", "C -2.43 4.45 14.76", "C -3.18 5.68 15.28", "C -3.28 5.77 16.80", "C -4.03 7.03 17.23", "C -4.15 7.21 18.74", "C -4.90 8.49 19.13", "C -5.02 8.70 20.64", "H -1.81 5.45 12.91", "H -3.35 4.61 12.79", "H -1.41 4.40 15.19", "H -2.94 3.52 15.06", "H -4.20 5.69 14.84", "H -2.69 6.59 14.90", "H -2.27 5.77 17.24", "H -3.79 4.87 17.20", "H -5.04 7.02 16.79", "H -3.53 7.92 16.80", "H -4.65 6.34 19.19", "H -3.13 7.23 19.19", "H -4.39 9.36 18.67", "H -5.91 8.46 18.68", "H -5.56 9.63 20.88", "H -5.56 7.86 21.11", "H -4.02 8.76 21.11", "H -2.35 1.49 10.40", "H 0.63 2.35 10.64"]}, "run_times": ["rev-vdW-DF2 relaxation of a molecule in VASP, with the learned potential PET-MAD-S choosing the steps, 2 runs (30 atoms): 287 to 395 s each on 32 vCPUs (AMD EPYC).", "single points of a molecule in VASP, in rev-vdW-DF2, optB88-vdW, BEEF-vdW (30 atoms): 355 s on 32 vCPUs (AMD EPYC).", "single points of a molecule in VASP, in r²SCAN+rVV10 (30 atoms): 346 s on 32 vCPUs (AMD EPYC).", "search over packings with the learned potential PET-MAD-S and D3, 6 runs (60 to 96 atoms): 395 to 1,371 s each on 32 vCPUs (AMD EPYC, Intel Xeon).", "rev-vdW-DF2 relaxation in VASP, with the learned potential PET-MAD-S choosing the steps, 6 runs (66 to 96 atoms): 508 to 9,010 s each on 32 vCPUs (AMD EPYC, Intel Xeon).", "rev-vdW-DF2 relaxation in VASP, with the learned potential PET-MAD-S choosing the steps, 3 runs (36 atoms): 665 to 1,187 s each on 16 vCPUs (AMD EPYC, Intel Xeon).", "single points in VASP, in rev-vdW-DF2, optB88-vdW, BEEF-vdW, 2 runs (66 to 96 atoms): 423 to 615 s each on 32 vCPUs (AMD EPYC).", "single points in VASP, in r²SCAN+rVV10, 3 runs (36 to 96 atoms): 738 to 1,269 s each on 32 vCPUs (AMD EPYC).", "single points in VASP, in rev-vdW-DF2, with spin, 2 runs (66 to 96 atoms): 682 to 886 s each on 32 vCPUs (AMD EPYC).", "single points in VASP, in rev-vdW-DF2, optB88-vdW, BEEF-vdW (36 atoms): 1,134 s on 16 vCPUs (AMD EPYC).", "search over packings with the learned potential PET-MAD-S and D3, 6 runs (48 to 66 atoms): 211 to 354 s each on 16 vCPUs (AMD EPYC, Intel Xeon)."]}